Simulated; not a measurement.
{"series": "Ordered monolayers: R = 1H,1H,2H,2H-perfluorodecyl; bare Cu(100); 2.25 molecules per nm²", "what_changes": "the head", "about": "These values are gathered from the members' own records, and the series may have further members that aren't given here. A pair of members is compared in the methods that have both. The methods disagree on it if two put it in opposite orders, each by more than any stated margin, and it's otherwise too close to tell if one is within that margin. Signs are counted likewise. A percentage is null where the mean size is within the margin. Agreement between methods doesn't show that they're right.", "quantities": [{"quantity": "the energy of the equation, per molecule, in eV", "methods_and_checks": ["Plane-wave PAW DFT in VASP 6.6.1, at 0 K with no vibrations. rev-vdW-DF2 relaxed the structures, and r²SCAN+rVV10, optB88-vdW and BEEF-vdW are single points on those. These calculations missed our marks against measured monolayers, as their changes of work function are off by 69 to 87%, mostly too negative, and their energies are unchecked. A second, harder search of 55 random layers found a packing over 0.1 eV lower for 3 of them, by up to 0.3 eV (16%). It moved their changes of work function, which depend strongly on the packing, by about 0.14 eV (12%) on average, and by up to 1.6 eV."], "members": [{"member": "R–COOH → RCOO* + ½ H₂", "rev-vdW-DF2": -1.53, "r²SCAN+rVV10": -2.02, "optB88-vdW": -2.02, "BEEF-vdW": -1.32}, {"member": "R–C≡CH → RCC* + ½ H₂", "rev-vdW-DF2": -1.69, "r²SCAN+rVV10": -2.23, "optB88-vdW": -2.04, "BEEF-vdW": -1.33}, {"member": "R–NH₂ → RNH₂*", "rev-vdW-DF2": -1.49, "r²SCAN+rVV10": -1.84, "optB88-vdW": -1.96, "BEEF-vdW": -1.33}, {"member": "R–OH → RO* + ½ H₂", "rev-vdW-DF2": -1.04, "r²SCAN+rVV10": -1.45, "optB88-vdW": -1.56, "BEEF-vdW": -0.91}, {"member": "R–PO(OH)₂ → RPO₃* + H₂", "rev-vdW-DF2": -1.85, "r²SCAN+rVV10": -2.38, "optB88-vdW": -2.39, "BEEF-vdW": -1.69}, {"member": "R–PO(OH)₂ → RPO₃H* + ½ H₂", "rev-vdW-DF2": -2.08, "r²SCAN+rVV10": -2.63, "optB88-vdW": -2.61, "BEEF-vdW": -1.77}, {"member": "R–SH → RS* + ½ H₂", "rev-vdW-DF2": -2.07, "r²SCAN+rVV10": -2.57, "optB88-vdW": -2.44, "BEEF-vdW": -1.82}, {"member": "R–SO₃H → RSO₃* + ½ H₂", "rev-vdW-DF2": -1.81, "r²SCAN+rVV10": -2.32, "optB88-vdW": -2.31, "BEEF-vdW": -1.67}], "agreement": {"margin": 0.1, "all methods": {"on_each_member's_sign": {"agree": 8, "disagree": 0}, "on_each_pair's_order": {"agree": 19, "disagree": 0, "too_close_to_tell": 9}}, "r²SCAN+rVV10 against rev-vdW-DF2": {"on_each_member's_sign": {"agree": 8, "disagree": 0}, "on_each_pair's_order": {"agree": 24, "disagree": 0, "too_close_to_tell": 4}, "mean_difference": -0.485, "mean_absolute_difference_as_percent_of_the_mean_size": 28.6, "mean_absolute_difference_in_changes_between_members_as_percent_of_their_mean_size": 19.4}, "optB88-vdW against rev-vdW-DF2": {"on_each_member's_sign": {"agree": 8, "disagree": 0}, "on_each_pair's_order": {"agree": 22, "disagree": 0, "too_close_to_tell": 6}, "mean_difference": -0.471, "mean_absolute_difference_as_percent_of_the_mean_size": 27.8, "mean_absolute_difference_in_changes_between_members_as_percent_of_their_mean_size": 20.3}, "BEEF-vdW against rev-vdW-DF2": {"on_each_member's_sign": {"agree": 8, "disagree": 0}, "on_each_pair's_order": {"agree": 21, "disagree": 0, "too_close_to_tell": 7}, "mean_difference": 0.215, "mean_absolute_difference_as_percent_of_the_mean_size": 12.7, "mean_absolute_difference_in_changes_between_members_as_percent_of_their_mean_size": 24.7}}}, {"quantity": "the change of work function, in eV", "methods_and_checks": ["Plane-wave PAW DFT in VASP 6.6.1, at 0 K with no vibrations. rev-vdW-DF2 relaxed the structures, and r²SCAN+rVV10, optB88-vdW and BEEF-vdW are single points on those. These calculations missed our marks against measured monolayers, as their changes of work function are off by 69 to 87%, mostly too negative, and their energies are unchecked. A second, harder search of 55 random layers found a packing over 0.1 eV lower for 3 of them, by up to 0.3 eV (16%). It moved their changes of work function, which depend strongly on the packing, by about 0.14 eV (12%) on average, and by up to 1.6 eV."], "members": [{"member": "R–COOH → RCOO* + ½ H₂", "rev-vdW-DF2": 0.15, "r²SCAN+rVV10": 0.12, "optB88-vdW": 0.16, "BEEF-vdW": 0.27}, {"member": "R–C≡CH → RCC* + ½ H₂", "rev-vdW-DF2": -0.28, "r²SCAN+rVV10": -0.3, "optB88-vdW": -0.28, "BEEF-vdW": -0.19}, {"member": "R–NH₂ → RNH₂*", "rev-vdW-DF2": -0.98, "r²SCAN+rVV10": -1.01, "optB88-vdW": -0.98, "BEEF-vdW": -0.9}, {"member": "R–OH → RO* + ½ H₂", "rev-vdW-DF2": -0.51, "r²SCAN+rVV10": -0.52, "optB88-vdW": -0.5, "BEEF-vdW": -0.4}, {"member": "R–PO(OH)₂ → RPO₃* + H₂", "rev-vdW-DF2": 1.41, "r²SCAN+rVV10": 1.44, "optB88-vdW": 1.44, "BEEF-vdW": 1.59}, {"member": "R–PO(OH)₂ → RPO₃H* + ½ H₂", "rev-vdW-DF2": -0.57, "r²SCAN+rVV10": -0.59, "optB88-vdW": -0.57, "BEEF-vdW": -0.46}, {"member": "R–SH → RS* + ½ H₂", "rev-vdW-DF2": -0.88, "r²SCAN+rVV10": -0.92, "optB88-vdW": -0.85, "BEEF-vdW": -0.76}, {"member": "R–SO₃H → RSO₃* + ½ H₂", "rev-vdW-DF2": -1.05, "r²SCAN+rVV10": -1.09, "optB88-vdW": -1.02, "BEEF-vdW": -0.89}], "agreement": {"margin": 0.3, "all methods": {"on_each_member's_sign": {"agree": 6, "disagree": 0, "too_close_to_tell": 2}, "on_each_pair's_order": {"agree": 21, "disagree": 0, "too_close_to_tell": 7}}, "r²SCAN+rVV10 against rev-vdW-DF2": {"on_each_member's_sign": {"agree": 6, "disagree": 0, "too_close_to_tell": 2}, "on_each_pair's_order": {"agree": 22, "disagree": 0, "too_close_to_tell": 6}, "mean_difference": -0.02, "mean_absolute_difference_as_percent_of_the_mean_size": 3.8, "mean_absolute_difference_in_changes_between_members_as_percent_of_their_mean_size": 2.7}, "optB88-vdW against rev-vdW-DF2": {"on_each_member's_sign": {"agree": 6, "disagree": 0, "too_close_to_tell": 2}, "on_each_pair's_order": {"agree": 21, "disagree": 0, "too_close_to_tell": 7}, "mean_difference": 0.0138, "mean_absolute_difference_as_percent_of_the_mean_size": 1.9, "mean_absolute_difference_in_changes_between_members_as_percent_of_their_mean_size": 1.8}, "BEEF-vdW against rev-vdW-DF2": {"on_each_member's_sign": {"agree": 6, "disagree": 0, "too_close_to_tell": 2}, "on_each_pair's_order": {"agree": 21, "disagree": 0, "too_close_to_tell": 7}, "mean_difference": 0.121, "mean_absolute_difference_as_percent_of_the_mean_size": 16.6, "mean_absolute_difference_in_changes_between_members_as_percent_of_their_mean_size": 4.4}}}]}